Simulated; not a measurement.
{"formula": "Ir3S4", "space_group": "C2/m", "property": "orbital make-up of the electronic states", "method": {"name": "r²SCAN, with Löwdin's projections of the states", "program": "our DFT code", "known_error": "In our tests on 61 crystals, our DFT code and VASP agreed within 0.05 eV on a centre and 1 point on a share nine times in ten, but another choice of orbitals often changes a share by 10 to 60% of itself, and typically moves a centre by 0.1 eV, or by 0.3 for an early metal's d and 0.7 for a metal's p."}, "notes": ["Our DFT code projects the states on free atoms' orbitals, made orthogonal by Löwdin's method, and our own script averages over energy, so counts and shares are approximate.", "A shell's centre is the mean energy of the middle 80% of its filled states, over all its element's atoms, and its marks are the means around their 10% and 90% points. Its count includes its share of the bonds, so a formally empty shell has one too.", "Energies are from the Fermi level, and states are counted down to −12 eV, or −17 for S 3p. A shell may have gaps between its marks, so its centre is a mean and needn't be a level. Weight in a distant band can pull a mark far out, and the centre too.", "Densities of states are of both spins, and are converged to about 5%, except beside narrow peaks and in dips. Those at the Fermi level are averaged over about 0.1 eV, so beside a steep edge they take in its tail.", "The rest of the states lies in shells that aren't named, such as most elements' outer s, or in no orbital, as between the atoms. Most metals' empty p shells aren't projected on, so their neighbours' counts and shares take in part of that weight.", "These states are calculated without spin–orbit coupling, which would split Ir 5d."], "values": {"filled_shells": {"Ir 5d": {"electrons_per_atom": 7.7, "centre_eV": -3.01, "lower_mark_eV": -6.5, "upper_mark_eV": -0.8}, "S 3p": {"electrons_per_atom": 4.3, "centre_eV": -5.19, "lower_mark_eV": -7.8, "upper_mark_eV": -1.4}}, "states_at_the_fermi_level_per_eV_per_atom": 0.16, "mean_states_per_eV_per_atom_in_ranges_from_the_fermi_level": {"−1.5 to 0 eV": 0.76, "−0.3 to 0 eV": 0.43, "0 to 0.3 eV": 0.11, "0 to 1.5 eV": 0.12}, "shares_at_the_fermi_level_percent": {"Ir 5d": 52, "S 3p": 37, "the rest": 11}, "states_at_the_fermi_level_per_eV_per_atom_of_its_element": {"Ir 5d": 0.2, "S 3p": 0.11}}, "structure": {"cell": {"a": 10.46, "b": 10.823, "c": 6.285, "beta": 108.14}, "sites": [["Ir", "2a", 0, 0, 0], ["Ir", "4h", 0, 0.1616, 0.5], ["Ir", "4i", 0.3492, 0, 0.5558], ["Ir", "8j", 0.1362, 0.3535, 0.0478], ["S", "4i", 0.117, 0, 0.389], ["S", "4i", 0.4142, 0, 0.2315], ["S", "8j", 0.1259, 0.1583, 0.8856], ["S", "8j", 0.1472, 0.2916, 0.3961]], "relaxed_in": "r²SCAN", "starting_structure": "a guess, made by putting other elements into another crystal's structure, and relaxing or resizing it with learned potentials"}, "ground_state": {"method": "r²SCAN", "program": "our DFT code", "energy_above_hull_meV_per_atom": 9, "magnetic_order": "none"}, "notes_on_the_results": {"notes": ["Within 1.5 eV of the Fermi level the density of states, per eV and atom and averaged over about 0.1 eV, is highest (0.99) at −0.80 eV. Unaveraged, it is under 0.002, as in a gap or a very light band, from about +0.67 to +0.92 eV."]}, "run_times": {"this_property": ["Our DFT code, r²SCAN single point with density of states (21 atoms, 150 k-points, 891-point k-mesh for the density of states): 71 s on 16 vCPUs (AMD EPYC)."]}}